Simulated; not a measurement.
{"material": "Pnma IrGe(001) on Cmc2₁ Ge₂ON₂(110)", "family": "metals on semiconductors and insulators", "design": {"substrate": "Ge2ON2", "film": "IrGe", "fit": 1}, "method": "One abrupt interface between two stoichiometric slabs in vacuum, at 0 K, with the film strained to the substrate. Indices are on the axes of each space group's standard setting. Each crystal was relaxed beforehand in r²SCAN+rVV10 in VASP. The learned potential PET-MAD ranked its faces and endings, and with D3 chose the arrangement, and but for magnetic metals and some other magnets set the film's thinning and inner displacements and each slab's far face, which DFT holds as they are. r²SCAN+rVV10 in our DFT code (PAW, 480 eV, dipole correction) relaxed up to 6 Å on each side of the interface, and the same atoms of each slab alone, for up to three pairs of endings. The values are those of the pair with the highest work of separation less the cost of its two cuts, which is the potential's less what the bare slabs gain in DFT. Band edges are those of the unstrained bulk crystals in HSE06, plus any spin–orbit shift from r²SCAN in VASP, lined up by the atoms' potentials in each slab's middle, and followed to the interface along any field there.", "check_against_measurements": {"summary": "The barriers were compared with published measurements on 249 pairs, whatever face was measured and with a pair's two barriers related by its measured gap, and were 0.45 eV off for electrons and 0.53 for holes (root mean square), with the largest misses on wide gaps. Their differences between two substrates under one metal beat predicting none, though for electrons only narrowly without the gaps of over 5 eV, but those between two metals on one substrate didn't: they were 0.44 eV off against 0.38, though 70% of those measured at 0.2 eV or more had the right sign. The works were compared with those of 62 pairs, mostly from liquid drops on ceramics or glass and then raised by 28% (the median by which the solid metals' calculated surface energies exceed their liquids' measured surface tensions), and were 0.76 J/m² too high on average, most of all on nitrides, SiC and diamond, and their differences were worse than predicting none (1.04 against 0.54 J/m²). The dipole is unchecked. Where two metals' barriers were calculated to differ by 0.65 eV or more, the measured difference was typically a third of that, so a ranking of metals is the calculation's, and may not hold in real contacts. The 25 electron barriers that were calculated at 0.6 eV or less, with 1.5 eV or more for holes, were 0.5 eV too low on average. About a fifth of the library was added after this comparison: most of its magnets, ordered alloys and semimetals, every crystal of over 24 atoms, and those with Pr, Nd or a noble gas. Eleven electron barriers with those metals, seven of them Cr's, were then 0.77 eV off, or 0.43 without Cr on BN, which was 2.2 eV too low. Three more were stopped unfinished.", "properties": {"electron barrier": {"bar": "missed, with an error in a change of substrate of 0.63 eV, against a bar of 0.40 and 1.31 for predicting no change", "least_change_taken_as_resolved": "0.65 eV"}, "hole barrier": {"bar": "missed, with an error in a change of substrate of 0.80 eV, against a bar of 0.40 and 1.71 for predicting no change", "least_change_taken_as_resolved": "0.8 eV"}}, "failed": {"a barrier's change between two metals on one substrate": "an error of 0.44 eV, against a bar of 0.40 and 0.38 for predicting no change", "work of separation": "an error in a change of 1.04 J/m², against a bar of 0.45 and 0.54 for predicting no change"}}, "known_limit": "Against measurements of liquid metals on crystals with a gap, this method's works of separation did worse than predicting no change. They are those of ideal, clean faces, and can be many times the measured ones, above all on diamond, SiC and nitrides.", "warnings": ["Nothing tests how far the two crystals would react in time, or whether this interface could be grown. Other faces, endings or oxygen contents can give very different values."], "caution": "Some of these results are doubtful; see the notes after them.", "substrate": {"formula": "Ge2ON2", "space_group": "Cmc2_1", "lattice_lengths_A": [9.301, 5.747, 5.109], "face": "(110)", "cells_in_the_ending": 1, "outer_planes_before_relaxing": "GeN, O at 0.4 Å, GeN at 1.4 Å, GeN at 1.9 Å", "on_the_relaxed_bare_face": "each element's outermost atom lies at a depth of 0.0 Å for N, 0.4 Å for Ge and 0.4 Å for O", "hse06_gap_eV": 4.46, "r2scan_rvv10_gap_without_spin_orbit_coupling_eV": 3.38, "spin_orbit_coupling_included": true, "bare_ionisation_energy_eV": 7.93, "bare_electron_affinity_eV": 3.47}, "film": {"formula": "IrGe", "space_group": "Pnma", "lattice_lengths_A": [5.56, 3.551, 6.255], "face": "(001)", "cells_in_the_ending": 1, "outer_planes_before_relaxing": "Ge, Ir at 0.8 Å, Ir at 1.3 Å, Ge at 2.2 Å", "on_the_relaxed_bare_face": "each element's outermost atom lies at a depth of 0.0 Å for Ge and 1.1 Å for Ir", "note": "The lattice lengths are the unstrained crystal's, and the bare levels the strained film's.", "bare_work_function_eV": 4.78}, "fit": "3 cells of IrGe(001) on 2 of Ge₂ON₂(110), with [100] along [1-10], in 55.9 Å² and 128 atoms; the film is strained by −1.7% and −4.1% in the plane and +3.2% along its normal", "values": {"electron_barrier_eV": 1.82, "hole_barrier_eV": 2.64, "work_of_separation_J_per_m2": 2.25, "shortest_distance_across_A": 1.8, "interface_dipole_eV": -0.51}, "standard_errors": {}, "definitions": {"electron_barrier_eV": "The substrate's conduction edge less the Fermi level.", "hole_barrier_eV": "The Fermi level less the substrate's valence edge.", "work_of_separation_J_per_m2": "The energy to part the interface into two relaxed slabs, with the film still strained.", "shortest_distance_across_A": "The shortest distance between an atom of the substrate and one of the film.", "interface_dipole_eV": "How far joining raises the film's levels against the substrate's, from where a common vacuum level puts them."}, "search": ["the learned potential PET-MAD, with D3's dispersion, relaxed 32 placings, and has a work of separation of 2.13 J/m² for this one", "Ge₂ON₂ ends, before relaxing and in one cell of its face, in GeN, O at 0.4 Å, GeN at 1.4 Å, GeN at 1.9 Å", "IrGe ends, before relaxing and in one cell of its face, in Ge, Ir at 0.8 Å, Ir at 1.3 Å, Ge at 2.2 Å"], "other_endings": [], "bonding": "shortest distance across 1.80 Å (Ge–O, the film's atom first); contacts within 1.17 times their covalent radii and 0.7 Å of both atoms' shortest: Ge–O 3.6 per nm² at 1.80–1.92 Å, Ge–N 1.8 per nm² at 1.92 Å, Ir–N 3.6 per nm² at 2.10–2.28 Å, Ir–Ge 5.4 per nm² at 2.40–2.43 Å", "structure": {"cell_A": [[0.0, 5.467, 0.0], [-10.218, 0.0, 0.0], [0.0, 0.0, 44.8]], "symbols": "N Ge O N Ge Ge N O Ge N N Ge O N Ge Ge N O Ge N N Ge O N Ge Ge N O Ge N N Ge O N Ge Ge N O Ge N N Ge O N Ge Ge N O Ge N N Ge O N Ge Ge N O Ge N N Ge O N Ge Ge N O Ge N N Ge O N Ge Ge N O Ge N Ge Ir Ir Ge Ge Ir Ir Ge Ge Ir Ir Ge Ge Ir Ir Ge Ge Ir Ir Ge Ge Ir Ir Ge Ge Ir Ir Ge Ge Ir Ir Ge Ge Ir Ir Ge Ge Ir Ir Ge Ge Ir Ir Ge Ge Ir Ir Ge", "substrate_atoms": 80, "positions_from_the_learned_potential_A": [[-4.37, 2.43, 6.92], [-2.75, 2.77, 7.35], [-2.03, 4.34, 7.36], [-1.76, 1.56, 8.19], [-5.06, 1.74, 8.42], [-2.54, 5.45, 8.67], [-4.33, 0.11, 8.93], [-4.73, 2.78, 9.84], [-5.09, 4.46, 10.18], [-1.78, 4.81, 10.2], [-4.33, 4.81, 11.81], [-2.54, 5.13, 11.83], [-2.09, 1.32, 12.24], [-1.78, 4.02, 13.08], [-5.09, 4.19, 13.35], [-2.54, 2.42, 13.54], [-4.33, 2.59, 13.81], [-4.65, 5.3, 14.65], [-5.09, 1.48, 15.06], [-1.78, 1.81, 15.08], [-4.33, 1.79, 16.7], [-2.54, 2.11, 16.72], [-2.09, 3.77, 17.13], [-1.78, 1.0, 17.97], [-5.09, 1.17, 18.24], [-2.54, 4.87, 18.43], [-4.33, 5.04, 18.7], [-4.65, 2.27, 19.54], [-5.09, 3.93, 19.95], [-1.76, 4.33, 20.01], [-4.32, 4.26, 21.55], [-2.54, 4.55, 21.67], [-2.12, 0.65, 22.36], [-1.78, 3.32, 22.8], [-5.01, 3.71, 23.12], [-2.53, 1.84, 23.58], [-4.33, 2.14, 23.79], [-4.25, 4.94, 24.17], [-5.41, 1.69, 25.23], [-1.65, 1.73, 25.32], [-9.48, 2.43, 6.92], [-7.86, 2.77, 7.35], [-7.14, 4.34, 7.36], [-6.87, 1.56, 8.19], [-10.17, 1.74, 8.42], [-7.64, 5.45, 8.67], [-9.44, 0.11, 8.93], [-9.84, 2.78, 9.84], [-10.2, 4.46, 10.18], [-6.89, 4.81, 10.2], [-9.44, 4.81, 11.81], [-7.65, 5.13, 11.83], [-7.2, 1.32, 12.24], [-6.89, 4.02, 13.08], [-10.2, 4.19, 13.35], [-7.65, 2.42, 13.54], [-9.44, 2.59, 13.81], [-9.76, 5.3, 14.65], [-10.2, 1.48, 15.06], [-6.89, 1.81, 15.08], [-9.44, 1.79, 16.7], [-7.65, 2.11, 16.72], [-7.2, 3.77, 17.13], [-6.89, 1.0, 17.97], [-10.2, 1.17, 18.24], [-7.65, 4.87, 18.43], [-9.44, 5.04, 18.7], [-9.76, 2.27, 19.54], [-10.2, 3.93, 19.95], [-6.88, 4.23, 19.97], [-9.41, 4.22, 21.57], [-7.63, 4.57, 21.6], [-7.41, 0.84, 21.79], [-6.83, 3.48, 22.9], [-0.03, 3.66, 23.07], [-7.64, 1.82, 23.23], [-9.39, 2.16, 23.65], [-0.02, 4.94, 24.32], [-9.9, 1.75, 25.35], [-6.9, 0.84, 24.57], [-8.97, 1.7, 37.88], [-0.45, 3.32, 37.08], [-0.45, 0.54, 36.63], [-8.97, 4.38, 35.69], [-0.45, 2.22, 34.83], [-8.97, 0.57, 33.9], [-8.97, 3.29, 33.4], [-0.45, 4.98, 32.48], [-8.97, 1.62, 31.58], [-0.51, 3.32, 30.63], [-0.47, 0.57, 30.13], [-8.97, 4.38, 29.27], [-0.45, 2.27, 28.36], [-9.14, 0.57, 27.37], [-8.81, 3.31, 26.98], [-0.42, 4.57, 26.05], [-2.16, 1.7, 37.88], [-3.86, 3.32, 37.08], [-3.86, 0.54, 36.63], [-2.15, 4.38, 35.69], [-3.86, 2.22, 34.83], [-2.16, 0.57, 33.9], [-2.16, 3.29, 33.4], [-3.86, 4.98, 32.48], [-2.15, 1.62, 31.58], [-3.81, 3.3, 30.69], [-3.84, 0.55, 30.14], [-2.18, 4.42, 29.11], [-3.86, 2.28, 28.41], [-2.18, 0.49, 27.0], [-2.21, 3.13, 26.84], [-3.9, 4.66, 25.9], [-5.56, 1.7, 37.88], [-7.27, 3.32, 37.08], [-7.26, 0.54, 36.63], [-5.56, 4.38, 35.69], [-7.27, 2.22, 34.83], [-5.56, 0.57, 33.9], [-5.56, 3.29, 33.4], [-7.26, 4.98, 32.48], [-5.56, 1.62, 31.58], [-7.27, 3.28, 30.69], [-7.26, 0.54, 30.16], [-5.56, 4.36, 29.28], [-7.22, 2.04, 28.31], [-5.32, 0.58, 27.43], [-5.66, 3.36, 26.95], [-7.25, 5.16, 26.06]], "relaxed_positions_A": [[-4.37, 2.43, 6.92], [-2.75, 2.77, 7.35], [-2.03, 4.34, 7.36], [-1.76, 1.56, 8.19], [-5.06, 1.74, 8.42], [-2.54, 5.45, 8.67], [-4.33, 0.11, 8.93], [-4.73, 2.78, 9.84], [-5.09, 4.46, 10.18], [-1.78, 4.81, 10.2], [-4.33, 4.81, 11.81], [-2.54, 5.13, 11.83], [-2.09, 1.32, 12.24], [-1.78, 4.02, 13.08], [-5.09, 4.19, 13.35], [-2.54, 2.42, 13.54], [-4.33, 2.59, 13.81], [-4.65, 5.3, 14.65], [-5.09, 1.48, 15.06], [-1.78, 1.81, 15.08], [-4.33, 1.79, 16.7], [-2.54, 2.11, 16.72], [-2.09, 3.77, 17.13], [-1.78, 1.0, 17.97], [-5.09, 1.17, 18.24], [-2.54, 4.87, 18.43], [-4.33, 5.04, 18.7], [-4.65, 2.27, 19.54], [-5.09, 3.93, 19.95], [-1.76, 4.31, 20.0], [-4.33, 4.27, 21.55], [-2.54, 4.53, 21.66], [-2.07, 0.64, 22.29], [-1.78, 3.32, 22.81], [-5.01, 3.72, 23.13], [-2.57, 1.8, 23.52], [-4.36, 2.11, 23.71], [-4.16, 4.92, 24.16], [-5.36, 1.65, 25.21], [-1.72, 1.57, 25.21], [-9.48, 2.43, 6.92], [-7.86, 2.77, 7.35], [-7.14, 4.34, 7.36], [-6.87, 1.56, 8.19], [-10.17, 1.74, 8.42], [-7.64, 5.45, 8.67], [-9.44, 0.11, 8.93], [-9.84, 2.78, 9.84], [-10.2, 4.46, 10.18], [-6.89, 4.81, 10.2], [-9.44, 4.81, 11.81], [-7.65, 5.13, 11.83], [-7.2, 1.32, 12.24], [-6.89, 4.02, 13.08], [-10.2, 4.19, 13.35], [-7.65, 2.42, 13.54], [-9.44, 2.59, 13.81], [-9.76, 5.3, 14.65], [-10.2, 1.48, 15.06], [-6.89, 1.81, 15.08], [-9.44, 1.79, 16.7], [-7.65, 2.11, 16.72], [-7.2, 3.77, 17.13], [-6.89, 1.0, 17.97], [-10.2, 1.17, 18.24], [-7.65, 4.87, 18.43], [-9.44, 5.04, 18.7], [-9.76, 2.27, 19.54], [-10.2, 3.93, 19.95], [-6.89, 4.24, 19.97], [-9.42, 4.22, 21.58], [-7.63, 4.58, 21.61], [-7.44, 0.86, 21.79], [-6.83, 3.5, 22.9], [-0.04, 3.65, 23.08], [-7.62, 1.83, 23.25], [-9.37, 2.18, 23.69], [0.02, 4.91, 24.39], [-10.05, 1.31, 25.14], [-6.85, 0.81, 24.55], [-8.92, 1.69, 37.85], [-0.41, 3.3, 37.05], [-0.4, 0.53, 36.6], [-8.92, 4.37, 35.66], [-0.41, 2.21, 34.8], [-8.92, 0.55, 33.87], [-8.92, 3.28, 33.37], [-0.4, 4.97, 32.45], [-8.92, 1.6, 31.55], [-0.41, 3.3, 30.59], [-0.4, 0.56, 30.1], [-8.89, 4.38, 29.2], [-0.42, 2.26, 28.3], [-9.2, 0.59, 27.27], [-8.63, 3.32, 26.99], [-0.39, 4.34, 26.18], [-2.11, 1.69, 37.85], [-3.81, 3.3, 37.05], [-3.81, 0.53, 36.6], [-2.11, 4.37, 35.66], [-3.81, 2.21, 34.8], [-2.11, 0.55, 33.87], [-2.11, 3.28, 33.37], [-3.81, 4.97, 32.45], [-2.11, 1.6, 31.55], [-3.8, 3.29, 30.68], [-3.81, 0.55, 30.12], [-2.14, 4.38, 29.14], [-3.84, 2.3, 28.4], [-2.13, 0.37, 27.11], [-2.22, 2.95, 26.71], [-3.84, 4.57, 25.9], [-5.51, 1.69, 37.85], [-7.22, 3.3, 37.05], [-7.22, 0.53, 36.6], [-5.51, 4.37, 35.66], [-7.22, 2.21, 34.8], [-5.52, 0.55, 33.87], [-5.51, 3.28, 33.37], [-7.22, 4.97, 32.45], [-5.51, 1.6, 31.55], [-7.23, 3.29, 30.65], [-7.21, 0.55, 30.18], [-5.52, 4.35, 29.25], [-7.16, 1.83, 28.18], [-5.18, 0.55, 27.37], [-5.66, 3.34, 26.91], [-7.19, 5.18, 26.09]], "largest_force_eV_per_A": 0.072}, "notes_on_the_results": {"warnings": ["The crystals have begun to react or mix, and the values include that. These atoms have lost at least half of their shortest bonds to their own crystal, and are bonded to the other: 1 O of Ge₂ON₂ (from Ge to Ge)."]}, "run_times": ["structure search with the learned potential PET-MAD and D3 (128 atoms): 371 s on 16 vCPUs (AMD EPYC).", "r²SCAN+rVV10 potentials and edges of a bulk crystal in our DFT code (10 atoms): 5 s on 16 vCPUs (AMD EPYC).", "HSE06 band edges of a bulk crystal in our DFT code (10 atoms): 33 s on 16 vCPUs (AMD EPYC).", "r²SCAN+rVV10 relaxation of a slab in our DFT code, 3 runs (48 to 128 atoms): 64 to 526 s each on 16 vCPUs (Intel Xeon).", "r²SCAN+rVV10 single point of a slab in our DFT code (128 atoms): 208 s on 60 vCPUs (Intel Xeon).", "r²SCAN+rVV10 single point of a slab in our DFT code, 2 runs (48 to 80 atoms): 116 to 125 s each on 16 vCPUs (Intel Xeon)."]}